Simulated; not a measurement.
{"property": "local vibrational modes of a defect", "host": "monoclinic HfO₂", "formula": "HfO2", "defect": "Zr on a site of Hf paired with an interstitial N", "symbol": "Zr_Hf–N_i", "charge": "-1", "space_group_of_the_host": "P2_1/c", "series": ["Local modes of an interstitial N paired with another defect, in monoclinic HfO₂", "Local modes of Zr_Hf–N_i in monoclinic HfO₂, by charge", "Local modes of Zr_Hf–N_i(-1) across hosts"], "method": "Every value is calculated by DFT, and not measured, in the plane-wave PAW program VASP 6.6.1, and is in the meta-GGA r²SCAN unless it's under another method's name. The cell has 96 sites, on the lattice of r²SCAN in our DFT code, with one mean-value k-point, a cutoff of 500 eV and the PAW files Hf_sv_GW, N_GW_new, O_GW_new and Zr_sv_GW. Its charge has a uniform background, and its forces no correction for that. Each run began with a rough one in PBEsol, from neutral atoms, whose mismatch in charge can set off a BRMIX warning there. The form and spin that it starts from were the lowest at this charge in HSE06, in a search of many sites, shapes and spins in our DFT code, on an earlier build, in which this charge is stable for some Fermi levels. That leaves out states whose carrier spreads into the host's bands. Such a search misses a lower form in about 4% of cases. r²SCAN relaxed that start, and moved the light atom (N#1) by ±0.02 Å along three axes. The other force constants began as the perfect supercell's in r²SCAN, with guessed springs for new bonds. Those that a local mode needs were then calculated, by further moves along it, until at least 95% of it lay along calculated moves. That analysis is by our own code. To compare methods, the screened hybrid HSE06 and the GGAs PBEsol and RPBE were each set to relax the defect in that cell, and to move it there along the highest of those modes, up to three (only the highest of a degenerate set), allowing for a small change in their shape. All keep that one lattice. Each method's own would change its values. There is no dispersion term, spin–orbit coupling, temperature or zero-point expansion of the lattice.", "lab_check": "For modes of heavier atoms, r²SCAN passed a check against 45 measured lines in semiconductors, with none in an oxide. It found no mode for one. Its harmonic values of the rest were 2.0% off on average and 9% at worst, and its changes between defects in one host were 8% off, with the right sign in 269 of the 270 that were over 3%. HSE06 was about 2% off, and PBEsol and RPBE 3 to 4% too low. Over both H and heavier atoms, 45 isotope shifts were 4.6% off. Most of the measured lines were read in abstracts, reviews and tables, and no mode in a gap of the host's bands was among them.", "known_error": "In 95 defects in oxides, nitrides and other crystals with wide gaps, a cell of about twice this size changed local modes by 0.5% on average and 2.6% at most, but for one that relaxed otherwise. A 2×2×2 k-mesh changed those of about 120 defects by 0.2% on average and 3% at most. Harder PAW files at 950 eV changed 115 defects' modes by 0.5% on average and 7% at most. Moving every atom changed three defects' by at most 0.2%. A mode near a band's edge can count as local in one cell and not in another, and one can be missed if it's weakly localised, above all in a gap, or if it lies mostly on a displaced neighbour. Under 1,000 cm⁻¹ HSE06's values, which come from its forces, are now and then rough. ", "definitions": "A local mode here lies outside the perfect crystal's phonon bands (over 1% above their top, or in a gap and 2.5% clear of them), and has at least 30% of its kinetic energy on the light atoms and their neighbours. The defect's other atoms may have modes of their own, which are given apart, and only where they were calculated and lie over 2% above the bands. The point group is that of the atoms within about 3 Å of the defect, to 0.05 Å. Modes that it makes degenerate are given as one, at their mean, since the cell's shape and its k-points can split them, and can lower the point group too. Wavenumbers are harmonic unless they're called anharmonic, and are for each element's commonest isotope. Whether a mode shows in infrared absorption or Raman scattering isn't calculated. A light atom's force constants and own wavenumbers are with every other atom held, along its three principal axes, and aren't lines of a spectrum. Its quartiles are those of the wavenumbers among which its kinetic energy along that axis is shared once all atoms move. Inside the host's bands these are rough, since they rest mostly on the perfect crystal's force constants, and are no sharp lines. A small v is a vacancy.", "structure_in_r²SCAN": {"shape": "One Zr lies on a 7-fold site of Hf, with 7 O at 2.05 to 2.33 Å and 1 N at 2.22 Å. One N lies 0.69 Å from a 3-fold site of O, with 1 O at 1.50 Å, 2 Hf at 2.11 to 2.21 Å and 1 Zr at 2.22 Å. Those two atoms are 2.22 Å apart.", "point_group": "C1", "atoms_Å": {"N#1": "0.000 0.000 0.000", "O#2": "0.671 -1.120 -0.743", "Hf#3": "2.025 0.590 -0.066", "Hf#4": "-0.849 -2.003 0.406", "Zr#5": "-0.372 0.157 -2.180"}, "largest_force_left_eV/Å": 0.008}, "electrons_in_r²SCAN": {"net_spin_μB": 0, "least_gap_within_one_spin_at_the_k_point_eV": 3.76, "energies_of_other_net_spins_above_it_unrelaxed_eV": {"2 μB": 3.89}}, "top_of_the_host's_phonon_bands_in_r²SCAN": "820 cm⁻¹, from the force constants of a perfect cell of 144 sites. Those lack the long-range field of the longest longitudinal optical waves, which may lie higher, or in a gap. Without that field a gap among the optical bands can also close, and a mode in it then isn't listed.", "local_modes": [{"r²SCAN_wavenumber_cm⁻¹": 877, "degeneracy": 1, "lies": "7% above the host's phonon bands", "motion": "It mainly stretches O#2–N#1.", "shares_of_its_kinetic_energy": {"N#1": 0.49, "O#2": 0.48}, "moves_for_a_longest_of_1": {"N#1": "-0.49 0.73 0.47", "O#2": "0.48 -0.63 -0.47"}, "changes_of_bonds_with_those_moves": {"N#1–O#2": 1.92, "N#1–Hf#3": 0.29, "N#1–Hf#4": 0.4, "N#1–Zr#5": 0.34}, "isotopes_in_r²SCAN": [{"change": "¹⁵N in place of ¹⁴N at N#1", "wavenumber_cm⁻¹": 863, "shift_cm⁻¹": -14.4}, {"change": "¹⁸O in place of ¹⁶O at O#2", "wavenumber_cm⁻¹": 854, "shift_cm⁻¹": -23.5}], "by_method_cm⁻¹": {"r²SCAN": 877, "HSE06": 931, "PBEsol": 878, "RPBE": 852, "r²SCAN on a shifted 2×2×2 k-mesh": 879}, "methods'_range_as_%_of_their_mean": 8.8}], "light_atoms_in_r²SCAN": [{"atom": "N#1", "neighbours_Å": {"O#2": 1.502, "Hf#3": 2.11, "Hf#4": 2.213, "Zr#5": 2.217}, "principal_axes": [{"axis": "-0.49 0.71 0.51", "force_constant_eV/Å²": 23.4, "own_wavenumber_cm⁻¹": 674, "quartiles_cm⁻¹": [310, 730, 880]}, {"axis": "0.81 0.59 -0.05", "force_constant_eV/Å²": 20.0, "own_wavenumber_cm⁻¹": 623, "quartiles_cm⁻¹": [560, 650, 710]}, {"axis": "-0.34 0.39 -0.86", "force_constant_eV/Å²": 11.3, "own_wavenumber_cm⁻¹": 468, "quartiles_cm⁻¹": [400, 460, 520]}]}], "bonds_by_method_Å": {"N#1–O#2": {"r²SCAN": 1.502, "HSE06": 1.479, "PBEsol": 1.492, "RPBE": 1.515, "r²SCAN on a shifted 2×2×2 k-mesh": 1.502}}, "host_crystal": {"primitive_cell_Å": ["5.1136 0.0000 -0.0068", "0.0000 5.1816 0.0000", "-0.8647 0.0000 5.2237"], "supercell_matrices": {"96 sites": [[0, 0, -2], [2, 0, 1], [-1, -2, 0]]}}, "run_times": ["r²SCAN relaxation, force constants and local modes, in VASP, in the small cell (97 atoms): 2,019 s on 16 vCPUs (AMD EPYC).", "HSE06 relaxation and displacements, in VASP, in the small cell (97 atoms): 4,752 s on 32 vCPUs (AMD EPYC).", "PBEsol relaxation and displacements, in VASP, in the small cell (97 atoms): 423 s on 16 vCPUs (Intel Xeon).", "RPBE relaxation and displacements, in VASP, in the small cell (97 atoms): 735 s on 16 vCPUs (AMD EPYC).", "r²SCAN relaxation and displacements, in VASP, in the small cell, on a 2×2×2 k-mesh (97 atoms): 697 s on 32 vCPUs (Intel Xeon).", "r²SCAN single point at another spin, in VASP, in the small cell (97 atoms): 358 s on 32 vCPUs (AMD EPYC)."]}